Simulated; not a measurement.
{"property": "nucleation of a metal on a surface: a small cluster, flat against heaped", "metal": "Ta", "atoms": 5, "substrate": "bare θ-TaN(0001), ending in Ta", "series": ["Ta clusters on bare θ-TaN(0001), ending in Ta, by the number of atoms", "Clusters of 5 atoms on bare θ-TaN(0001), ending in Ta, by the metal", "Clusters of 5 Ta atoms, by the substrate"], "slab": "The slab was cut from the bulk crystal, with 7 atomic layers, and Ta outermost on both sides. The lowest 3 are held at the bulk's places. Its cell has 84 atoms. θ-TaN has the structure of WC, and isn't the usual hexagonal phase, ε. Barrier films are mostly cubic or amorphous.", "method": "Plane-wave PAW DFT, with a dipole correction, a 3×3 k-mesh and 0.15 eV of Gaussian smearing, from which the energies are extrapolated to none. PBEsol (cutoff 510 eV) chose the structures. r²SCAN+rVV10 (510 eV) and RPBE (510 eV) relaxed those again wherever they give a value, with no wider search. All are on r²SCAN+rVV10's lattice. In the DFT code each final energy had a search for lower electronic states with collinear spins, which doesn't try every magnetic order. There is no spin–orbit, zero-point or thermal term, and no vibrations were calculated. The free atom is in each method's lowest state, which needn't be the real atom's.", "search": "The learned potentials PET-MAD-S v1.6.0 and PET-OMat-S v1.0.0 (with D3) and a third one relaxed 470 random, grown and altered starts, and any that split or came within 4.3 Å of its periodic image was dropped. PBEsol at 450 eV on a 2×2 k-mesh shifted off Γ began to relax 19 of their low structures, and went on with 8, of which 3 had the full settings. A potential also chose some of the relaxations' steps, but every structure here ends on DFT's own forces (at most 0.06 eV/Å, or 0.08 in the other relaxed methods).", "definitions": "A cluster is heaped if an atom sits on top of others, or stands over 1.2 Å above one and clearly further from the slab, so an upright one counts. Any other is called flat, and can be tilted, puckered or even three-dimensional. Either may be a saddle. One under which a bond of the slab has parted counts apart, as reacted. Reactions, alloying and defects weren't searched for. But for their difference, the energies are of the lower of flat and heaped, and a positive binding is a gain.", "known_errors": "This method missed our own marks against measurements. In r²SCAN+rVV10, dimers' binding on metals had a median error of 47% (0.09 eV; always guessing the measured median gives 34%), too strong in 6 of 14, with the right sign in 10 of 11 changes over 0.1 eV. Lone atoms' binding, nearly all on metals, had a median error of 26% (0.53 eV; always guessing the measured median gives 15%), too strong in 21 of 26, with the right sign in 48 of 62 changes over 0.1 eV. Whether the flat cluster of six is the lower gave the observed wetting in 50 of 59 pairs, and wrongly said 'wets' in 9 and 'does not wet' in 0, while guessing that metals alone are wetted gets 50. No nitride, silica or passivated face was among these. A search of twice the effort from another seed, on 25 random pairs of this sort, ended over 0.1 eV lower for 8 of 129 structures and as much higher for 1 (by at most 1.2 eV, or 11% of that one's binding against free atoms). It found 6 forms that the first hadn't, and missed 3. With a denser mesh (and a metal one layer thicker) or a wider sheet, the binding per atom of 12 clusters of four against free atoms moved by at most 0.09 eV (2%). Heaped less flat moved by at most 0.11 eV (10% of its mean size), but for one case whose new search missed the lowest heap, by 2.0 eV.", "doubts": ["Some of these results are doubtful; see the notes after them."], "energies_eV": {"heaped less flat, for the whole cluster (positive if flat is lower)": {"PBEsol": 1.34, "r²SCAN+rVV10": 1.26, "RPBE": 1.13}, "binding per atom, against lone adatoms": {"PBEsol": 0.9, "r²SCAN+rVV10": 0.58, "RPBE": 0.7}, "binding of the last atom, against a lone adatom": {"PBEsol": 1.16, "r²SCAN+rVV10": 0.76, "RPBE": 0.9}, "energy per atom over the bulk metal": {"PBEsol": 0.69, "r²SCAN+rVV10": 0.67, "RPBE": 0.59}, "binding per atom, against free atoms": {"PBEsol": 8.24, "r²SCAN+rVV10": 7.63, "RPBE": 6.88}, "binding against two clusters, of 3 and 2 atoms": {"PBEsol": 1.1, "r²SCAN+rVV10": 0.95, "RPBE": 0.88}}, "agreement_on_the_sign": {"heaped less flat, for the whole cluster (positive if flat is lower)": "all 3 methods agree", "binding per atom, against lone adatoms": "all 3 methods agree"}, "structures_in_PBEsol": {"surface_cell_ang": [[10.15, 0.0], [-5.07, 8.79]], "flat": {"shape": "planar", "raised_atoms": 0, "distances_between_neighbours_ang": [2.61, 2.61, 2.71, 2.77, 2.77, 2.92, 2.92], "each_atom's_nearest_in_the_slab_ang": ["Ta 2.71, Ta 2.74", "Ta 2.75, Ta 2.75", "Ta 2.68, Ta 2.71, Ta 2.95", "Ta 2.71, Ta 2.74", "Ta 2.68, Ta 2.71, Ta 2.95"], "heights_over_the_clean_slab's_highest_atom_but_H_ang": [2.25, 2.31, 2.19, 2.25, 2.19], "largest_move_of_a_slab_atom_but_H_ang": 0.09, "bader_charge_e": -0.55, "atoms'_Hirshfeld_moments_muB": [0.0, 0.0, 0.0, 0.0, 0.0], "moment_of_the_cell_muB": 0.0, "work_function_eV": 3.41, "binding_within_the_cluster_lifted_off_and_frozen_eV": 20.27, "binding_of_that_frozen_cluster_to_the_slab_eV": 20.95, "distance_to_its_periodic_image_ang": 5.4, "atoms_from_its_middle_ang": ["Ta 0.51 1.82 0.01", "Ta 0.54 -0.94 0.07", "Ta 2.90 0.77 -0.05", "Ta -1.84 0.47 0.01", "Ta -2.12 -2.12 -0.05"], "nearest_slab_atoms_ang": ["Ta -0.62 -1.85 -2.25", "Ta 1.91 -0.39 -2.25", "Ta 4.47 1.09 -2.23", "Ta -3.18 -3.32 -2.23", "Ta -0.60 1.05 -2.33", "Ta 1.94 2.53 -2.22", "Ta -3.16 -0.42 -2.22", "Ta -3.14 2.54 -2.21", "Ta -0.63 3.99 -2.21"]}, "heaped": {"shape": "three-dimensional", "raised_atoms": 1, "distances_between_neighbours_ang": [2.52, 2.54, 2.61, 2.65, 2.89, 2.9, 2.97, 3.06], "each_atom's_nearest_in_the_slab_ang": ["Ta 2.71, Ta 2.77, Ta 2.87", "Ta 2.69, Ta 2.78, Ta 2.98", "Ta 2.70, Ta 2.73, Ta 2.87", "Ta 2.68, Ta 2.84, Ta 2.88", "Ta 3.97"], "heights_over_the_clean_slab's_highest_atom_but_H_ang": [2.2, 2.21, 2.18, 2.2, 3.71], "largest_move_of_a_slab_atom_but_H_ang": 0.08, "bader_charge_e": -0.17, "atoms'_Hirshfeld_moments_muB": [0.0, 0.0, 0.0, 0.0, 0.0], "moment_of_the_cell_muB": 0.0, "work_function_eV": 3.69, "binding_within_the_cluster_lifted_off_and_frozen_eV": 21.91, "binding_of_that_frozen_cluster_to_the_slab_eV": 17.98, "distance_to_its_periodic_image_ang": 6.2, "atoms_from_its_middle_ang": ["Ta 2.04 0.46 -0.30", "Ta 0.53 -2.00 -0.29", "Ta -0.59 2.02 -0.32", "Ta -2.00 -0.59 -0.30", "Ta 0.02 0.11 1.21"], "nearest_slab_atoms_ang": ["Ta -1.17 0.60 -2.55", "Ta 1.40 -0.87 -2.57", "Ta -1.19 3.55 -2.51", "Ta 1.34 2.07 -2.44", "Ta -1.19 -2.32 -2.46", "Ta -3.77 -0.87 -2.51", "Ta 3.90 0.61 -2.48", "Ta 1.36 -3.83 -2.50"]}}, "lone_adatom": {"binding_against_the_free_atom_eV": {"PBEsol": 7.35, "r²SCAN+rVV10": 7.05, "RPBE": 6.18}, "in_PBEsol": {"each_atom's_nearest_in_the_slab_ang": ["Ta 2.65, Ta 2.65, Ta 2.66"], "heights_over_the_clean_slab's_highest_atom_but_H_ang": [1.98], "largest_move_of_a_slab_atom_but_H_ang": 0.05, "bader_charge_e": -0.17, "atoms'_Hirshfeld_moments_muB": [0.8], "moment_of_the_cell_muB": 0.9, "work_function_eV": 4.27}}, "free_atom's_unpaired_electrons": {"PBEsol": 3.0, "r²SCAN+rVV10": 3.0, "RPBE": 3.0}, "bulk_metal_cohesive_energy_eV": {"PBEsol": 8.93, "r²SCAN+rVV10": 8.3, "RPBE": 7.48}, "clean_slab_in_PBEsol": {"work_function_eV": 5.13}, "other_runs": "Those of the lone adatom, the clean slab and the other references are in this pair's record of two atoms, and each smaller cluster's in its own.", "notes_on_the_results": {"doubts": ["The program questioned the state or energy of the lone adatom in r²SCAN+rVV10 (unconfirmed_state), the heaped cluster of 4 in r²SCAN+rVV10 (unconfirmed_state), the flat cluster in r²SCAN+rVV10 (unconfirmed_state), the heaped cluster in r²SCAN+rVV10 (unconfirmed_state) and the clean slab in r²SCAN+rVV10 (lower_energy_magnetic_state, unconfirmed_state).", "The clean slab is magnetic in r²SCAN+rVV10, which may be an artefact, and the energies there include whatever of that magnetism the metal quenches."]}, "run_times": ["relaxations with a learned potential, and not DFT, 5 runs (89 atoms): 1 to 25 s each on one shared H100.", "search for a cluster's structures on the learned potential PET-MAD-S v1.6.0 (89 atoms): 843 s on 8 vCPUs (AMD EPYC).", "search for a cluster's structures on the learned potential PET-OMat-S v1.0.0 (89 atoms): 830 s on 8 vCPUs (AMD EPYC).", "PBEsol points of a first look at a cluster, in the DFT code, 9 runs (89 atoms): 104 to 359 s each on 8 vCPUs (AMD EPYC, Intel Xeon).", "PBEsol points of a first look at a cluster (first steps chosen on PET-OMat-S v1.0.0, corrected to them), in the DFT code, 5 runs (89 atoms): 130 to 247 s each on 8 vCPUs (AMD EPYC, AMD EPYC 9755, Intel Xeon).", "PBEsol points of a first look at a cluster (first steps chosen on PET-MAD-S v1.6.0, corrected to them), in the DFT code, 5 runs (89 atoms): 165 to 247 s each on 8 vCPUs (AMD EPYC, Intel Xeon).", "PBEsol points that relax a cluster (first steps chosen on PET-MAD-S v1.6.0, corrected to them), in the DFT code, 3 runs (89 atoms): 276 to 526 s each on 8 vCPUs (AMD EPYC, Intel Xeon).", "PBEsol points that relax a cluster (first steps chosen on PET-OMat-S v1.0.0, corrected to them), in the DFT code (89 atoms): 240 s on 8 vCPUs (Intel Xeon).", "PBEsol points that relax a cluster, with the search for lower states, in the DFT code, 2 runs (89 atoms): 813 to 1,458 s each on 16 vCPUs (Intel Xeon).", "PBEsol points that relax a cluster, with the search for lower states (first steps chosen on PET-OMat-S v1.0.0, corrected to them), in the DFT code (89 atoms): 942 s on 16 vCPUs (Intel Xeon).", "r²SCAN+rVV10 points that relax a cluster, with the search for lower states, in the DFT code, 2 runs (89 atoms): 4,093 to 5,289 s each on 16 vCPUs (AMD EPYC).", "RPBE points that relax a cluster, with the search for lower states, in the DFT code, 2 runs (89 atoms): 854 to 2,349 s each on 16 vCPUs (AMD EPYC, Intel Xeon).", "PBEsol single points of a cluster lifted off its slab, with the search for lower states, in the DFT code, 2 runs (5 atoms): 70 to 95 s each on 8 vCPUs (AMD EPYC, Intel Xeon)."]}